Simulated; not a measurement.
{"formula": "Bi3ScCr2O12", "space_group": "C2/c", "property": "Bader charges", "method": {"name": "r²SCAN, with Bader's analysis of the density", "program": "our DFT code", "known_error": "In our tests on over 100 crystals, our DFT code's and VASP's mean charges of an element differed by 0.01 e in the median, and by about 0.3 e at most, in perchlorates, where our DFT code's match a calculation with all the electrons."}, "notes": ["Sites are numbered by element in the order of the structure's list, and are given only where an element's atoms differ by 0.05 e or more.", "A Bader charge is not an oxidation state: in a salt it's usually smaller, and in an alloy it also counts how the atoms share the space.", "Our own script averages the atoms' charges, and gives any maximum of the density on a bond between two like atoms of a non-metal or metalloid to those atoms.", "The values leave out spin–orbit coupling."], "values": {"mean_charges_e": {"Bi": 2.07, "Sc": 2.12, "Cr": 2.2, "O": -1.06}, "charges_of_unlike_sites_e": {"O1": -1.26, "O2": -1.31, "O3": -0.82, "O4": -1.07, "O5": -0.93, "O6": -0.97}, "mean_basin_volumes_Å3": {"Bi": 18.0, "Sc": 8.8, "Cr": 6.9, "O": 14.3}}, "structure": {"cell": {"a": 16.437, "b": 11.748, "c": 5.263, "beta": 102.79}, "sites": [["Bi", "4e", 0, 0.1692, 0.25], ["Bi", "8f", 0.1596, 0.3827, 0.4313], ["Sc", "4e", 0, 0.5855, 0.25], ["Cr", "8f", 0.1688, 0.1304, 0.9409], ["O", "8f", 0.0473, 0.3002, 0.5215], ["O", "8f", 0.0854, 0.4756, 0.0881], ["O", "8f", 0.0962, 0.0475, 0.7942], ["O", "8f", 0.1245, 0.2178, 0.1318], ["O", "8f", 0.2056, 0.2022, 0.7254], ["O", "8f", 0.2527, 0.4416, 0.8796]], "relaxed_in": "r²SCAN", "starting_structure": "a guess, made by putting other elements into another crystal's structure, and relaxing or resizing it with learned potentials"}, "ground_state": {"method": "r²SCAN", "program": "our DFT code", "energy_above_hull_meV_per_atom": 0, "magnetic_order": "none"}, "notes_on_the_results": {"notes": ["The remaining notes are on the crystal's structure and ground state.", "Without spin–orbit coupling, a wide gap in r²SCAN of an oxide of Bi is typically within about 10% of the measured edge of absorption."]}, "run_times": {"this_property": ["Our DFT code, r²SCAN single point with Bader charges (36 atoms, 105 k-points): 30 s on 16 vCPUs (AMD EPYC)."]}}